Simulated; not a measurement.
{"material": "P2₁2₁2₁ BaGeO₃(001) on P4₂/mnm GeO₂(100)", "family": "junctions of semiconductors and insulators", "design": {"substrate": "GeO2", "film": "BaGeO3", "fit": 1}, "method": "One abrupt interface between two stoichiometric slabs in vacuum, at 0 K, with the film strained to the substrate. Indices are on the axes of each space group's standard setting. Each crystal was relaxed beforehand in r²SCAN+rVV10 in VASP. The learned potential PET-MAD ranked its faces and endings, and with D3 chose the arrangement, and but for magnetic metals and some other magnets set the film's thinning and inner displacements and each slab's far face, which DFT holds as they are. r²SCAN+rVV10 in our DFT code (PAW, 480 eV, dipole correction) relaxed up to 6 Å on each side of the interface, and the same atoms of each slab alone, for up to three pairs of endings. The values are those of the pair with the highest work of separation less the cost of its two cuts, which is the potential's less what the bare slabs gain in DFT. Band edges are those of the unstrained bulk crystals in HSE06, plus any spin–orbit shift from r²SCAN in VASP, lined up by the atoms' potentials in each slab's middle, and followed to the interface along any field there.", "check_against_measurements": {"summary": "The valence offsets were compared with published measurements on 103 pairs, whatever face was measured, and the conduction offsets on 40, many of them derived from measured gaps. They were 0.91 and 0.93 eV off (root mean square). Half of the valence offsets were within 0.38 eV, but 19 missed by over 1 eV, and the worst by 3.9 eV. Sorted afterwards, those with a face that is said to be made neutral by a partly filled plane, or with a warning of a field, did no better than predicting no change, and those with a gap of over 6 eV were about 1.2 eV off. The work and the dipole are unchecked. About a fifth of the library was added after this comparison: most of its magnets, ordered alloys and semimetals, every crystal of over 24 atoms, and those with Pr, Nd or a noble gas.", "properties": {"valence offset": {"bar": "missed, with a mean error in a change of 0.92 eV, against a bar of 0.35 and 1.76 for predicting no change", "least_change_taken_as_resolved": "0.95 eV"}, "conduction offset": {"bar": "missed, with a mean error in a change of 0.70 eV, against a bar of 0.35 and 1.42 for predicting no change", "least_change_taken_as_resolved": "0.95 eV"}}}, "warnings": ["Nothing tests how far the two crystals would react in time, or whether this interface could be grown. Other faces, endings or oxygen contents can give very different values."], "substrate": {"formula": "GeO2", "space_group": "P4_2/mnm", "lattice_lengths_A": [4.4, 4.4, 2.875], "face": "(100)", "cells_in_the_ending": 1, "outer_planes_before_relaxing": "O, Ge at 0.9 Å, O at 1.7 Å, O at 2.2 Å", "on_the_relaxed_bare_face": "each element's outermost atom lies at a depth of 0.0 Å for O and 1.0 Å for Ge", "hse06_gap_eV": 3.75, "r2scan_rvv10_gap_without_spin_orbit_coupling_eV": 2.51, "spin_orbit_coupling_included": true, "bare_ionisation_energy_eV": 9.57, "bare_electron_affinity_eV": 5.82}, "film": {"formula": "BaGeO3", "space_group": "P2_12_12_1", "lattice_lengths_A": [4.594, 5.7, 12.793], "face": "(001)", "cells_in_the_ending": 1, "outer_planes_before_relaxing": "O, Ba at 0.5 Å, GeO at 1.2 Å, O at 1.6 Å", "on_the_relaxed_bare_face": "each element's outermost atom lies at a depth of 0.0 Å for O, 0.4 Å for Ba and 1.2 Å for Ge", "note": "The lattice lengths are the unstrained crystal's, and the bare levels the strained film's.", "hse06_gap_eV": 5.51, "r2scan_rvv10_gap_without_spin_orbit_coupling_eV": 4.32, "spin_orbit_coupling_included": true, "bare_ionisation_energy_eV": 6.64, "bare_electron_affinity_eV": 1.13}, "fit": "1 cell of BaGeO₃(001) on 2 of GeO₂(100), with [100] along [010], in 25.3 Å² and 78 atoms; the film is strained by +0.9% and −4.2% in the plane and +1.7% along its normal", "values": {"valence_offset_eV": -0.82, "conduction_offset_eV": 0.94, "work_of_separation_J_per_m2": 0.96, "shortest_distance_across_A": 1.94, "interface_dipole_eV": -3.75, "alignment": "straddling (type I), with the lower conduction edge in GeO₂ and the higher valence edge in GeO₂"}, "standard_errors": {}, "definitions": {"valence_offset_eV": "The film's valence edge less the substrate's.", "conduction_offset_eV": "The film's conduction edge less the substrate's.", "work_of_separation_J_per_m2": "The energy to part the interface into two relaxed slabs, with the film still strained.", "shortest_distance_across_A": "The shortest distance between an atom of the substrate and one of the film.", "interface_dipole_eV": "How far joining raises the film's levels against the substrate's, from where a common vacuum level puts them."}, "search": ["the learned potential PET-MAD, with D3's dispersion, relaxed 32 placings, and has a work of separation of 0.90 J/m² for this one", "GeO₂ ends, before relaxing and in one cell of its face, in O, Ge at 0.9 Å, O at 1.7 Å, O at 2.2 Å", "BaGeO₃ ends, before relaxing and in one cell of its face, in O, Ba at 0.5 Å, GeO at 1.2 Å, O at 1.6 Å", "BaGeO₃ is chiral, and the search may have laid it in either hand"], "other_endings": [], "bonding": "shortest distance across 1.94 Å (O–Ge, the film's atom first); contacts within 1.17 times their covalent radii and 0.7 Å of both atoms' shortest: O–Ge 4.0 per nm² at 1.94 Å, Ba–O 7.9 per nm² at 2.46–2.78 Å", "structure": {"cell_A": [[0.0, 4.4, 0.0], [-5.751, 0.0, 0.0], [0.0, 0.0, 50.4]], "symbols": "O Ge O O Ge O O Ge O O Ge O O Ge O O Ge O O Ge O O Ge O O Ge O O Ge O O Ge O O Ge O O Ge O O Ge O O Ge O O Ge O O Ba O Ge O O Ge O Ba O O Ba O Ge O O Ge O Ba O O Ba O Ge O O Ge O Ba O", "substrate_atoms": 48, "positions_from_the_learned_potential_A": [[-2.88, 1.6, 7.19], [-1.44, 2.12, 8.16], [-2.88, 3.2, 8.93], [-1.44, 0.92, 9.55], [-2.88, 0.0, 10.36], [-1.44, 3.54, 11.21], [-2.88, 1.34, 11.71], [-1.44, 2.2, 12.56], [-2.88, 3.06, 13.42], [-1.44, 0.86, 13.91], [-2.88, 0.0, 14.76], [-1.44, 3.54, 15.62], [-2.88, 1.34, 16.11], [-1.44, 2.2, 16.96], [-2.88, 3.06, 17.82], [-1.44, 0.86, 18.31], [-2.88, 0.0, 19.16], [-1.43, 3.53, 20.0], [-2.87, 1.31, 20.56], [-1.41, 2.22, 21.39], [-2.89, 3.12, 22.08], [-1.45, 1.03, 22.85], [-2.87, 4.32, 23.39], [-1.49, 3.56, 24.31], [-0.0, 1.6, 7.19], [-4.31, 2.12, 8.16], [-5.75, 3.2, 8.93], [-4.31, 0.92, 9.55], [-5.75, 0.0, 10.36], [-4.31, 3.54, 11.21], [-0.0, 1.34, 11.71], [-4.31, 2.2, 12.56], [0.0, 3.06, 13.42], [-4.31, 0.86, 13.91], [0.0, 0.0, 14.76], [-4.31, 3.54, 15.62], [0.0, 1.34, 16.11], [-4.31, 2.2, 16.96], [0.0, 3.06, 17.82], [-4.31, 0.86, 18.31], [0.0, 0.0, 19.16], [-4.32, 3.53, 19.99], [-0.0, 1.32, 20.55], [-4.34, 2.21, 21.36], [-5.73, 3.15, 22.21], [-4.31, 1.01, 22.84], [-5.73, 0.04, 23.78], [-4.17, 3.68, 24.5], [-4.55, 2.96, 43.21], [-3.05, 0.71, 42.79], [-1.72, 2.96, 42.23], [-0.03, 2.7, 42.05], [-5.72, 0.91, 41.69], [-5.31, 3.11, 40.34], [-5.15, 0.48, 40.04], [-3.44, 0.75, 39.97], [-2.17, 2.9, 39.21], [-0.45, 0.78, 38.72], [-3.34, 3.02, 36.83], [-5.05, 0.92, 36.35], [-0.56, 3.09, 35.67], [-2.26, 3.33, 35.53], [-2.38, 0.71, 35.19], [-2.81, 2.9, 33.86], [-2.94, 1.12, 33.53], [-4.63, 0.83, 33.39], [-0.15, 3.09, 32.7], [-1.86, 0.87, 32.21], [-4.82, 2.96, 30.22], [-3.14, 0.73, 29.9], [-1.86, 2.99, 29.25], [-0.19, 2.72, 28.93], [-0.21, 0.97, 28.44], [-5.45, 3.17, 27.25], [-5.15, 0.51, 26.89], [-3.47, 0.68, 27.2], [-2.39, 2.8, 26.47], [-0.16, 1.05, 25.43]], "relaxed_positions_A": [[-2.88, 1.6, 7.19], [-1.44, 2.12, 8.16], [-2.88, 3.2, 8.93], [-1.44, 0.92, 9.55], [-2.88, 0.0, 10.36], [-1.44, 3.54, 11.21], [-2.88, 1.34, 11.71], [-1.44, 2.2, 12.56], [-2.88, 3.06, 13.42], [-1.44, 0.86, 13.91], [-2.88, 0.0, 14.76], [-1.44, 3.54, 15.62], [-2.88, 1.34, 16.11], [-1.44, 2.2, 16.96], [-2.88, 3.06, 17.82], [-1.44, 0.86, 18.31], [-2.88, 0.0, 19.16], [-1.43, 3.53, 20.0], [-2.87, 1.31, 20.56], [-1.41, 2.22, 21.38], [-2.89, 3.13, 22.08], [-1.44, 1.03, 22.85], [-2.86, 4.33, 23.39], [-1.49, 3.56, 24.31], [-0.0, 1.6, 7.19], [-4.31, 2.12, 8.16], [-5.75, 3.2, 8.93], [-4.31, 0.92, 9.55], [-5.75, 0.0, 10.36], [-4.31, 3.54, 11.21], [-0.0, 1.34, 11.71], [-4.31, 2.2, 12.56], [0.0, 3.06, 13.42], [-4.31, 0.86, 13.91], [0.0, 0.0, 14.76], [-4.31, 3.54, 15.62], [0.0, 1.34, 16.11], [-4.31, 2.2, 16.96], [0.0, 3.06, 17.82], [-4.31, 0.86, 18.31], [0.0, 0.0, 19.16], [-4.32, 3.53, 19.99], [-0.0, 1.32, 20.55], [-4.34, 2.21, 21.36], [-5.72, 3.15, 22.21], [-4.31, 1.01, 22.85], [-5.72, 0.04, 23.77], [-4.17, 3.68, 24.5], [-4.54, 2.96, 43.18], [-3.04, 0.71, 42.76], [-1.71, 2.95, 42.2], [-0.02, 2.7, 42.02], [-5.71, 0.9, 41.66], [-5.3, 3.1, 40.31], [-5.14, 0.48, 40.01], [-3.43, 0.74, 39.94], [-2.16, 2.9, 39.18], [-0.44, 0.78, 38.69], [-3.33, 3.02, 36.8], [-5.04, 0.92, 36.32], [-0.55, 3.09, 35.64], [-2.25, 3.32, 35.5], [-2.37, 0.7, 35.16], [-2.8, 2.89, 33.83], [-2.93, 1.12, 33.5], [-4.62, 0.83, 33.36], [-0.14, 3.09, 32.67], [-1.85, 0.86, 32.18], [-4.83, 2.94, 30.21], [-3.16, 0.71, 29.88], [-1.87, 2.97, 29.24], [-0.21, 2.7, 28.92], [-0.21, 0.96, 28.43], [-5.46, 3.15, 27.24], [-5.15, 0.48, 26.88], [-3.47, 0.64, 27.19], [-2.4, 2.75, 26.44], [-0.16, 1.05, 25.42]], "largest_force_eV_per_A": 0.035}, "run_times": ["structure search with the learned potential PET-MAD and D3 (78 atoms): 203 s on 16 vCPUs (AMD EPYC).", "r²SCAN+rVV10 potentials and edges of a bulk crystal in our DFT code, 2 runs (6 to 20 atoms): 4 to 19 s each on 16 vCPUs (AMD EPYC).", "HSE06 band edges of a bulk crystal in our DFT code (6 atoms): 5 s on 16 vCPUs (AMD EPYC).", "HSE06 band edges of a bulk crystal in our DFT code (20 atoms): 12 s on 60 vCPUs (AMD EPYC).", "r²SCAN+rVV10 relaxation of a slab in our DFT code, 3 runs (30 to 78 atoms): 52 to 110 s each on 16 vCPUs (Intel Xeon).", "r²SCAN+rVV10 single point of a slab in our DFT code, 3 runs (30 to 78 atoms): 37 to 157 s each on 16 vCPUs (Intel Xeon)."]}